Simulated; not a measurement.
{"material": "amorphous Al₆₁Si₂₁Y₁₃Ti₅ oxide", "family": "silicate, aluminate and oxynitride glasses", "design": {"Al": 61, "Mg": 0, "Sr": 0, "La": 0, "Y": 13, "Sc": 0, "Ta": 0, "Ti": 5, "nitrogen": 0}, "nominal_atomic_percent": {"Al": 23.19, "Si": 7.99, "Y": 4.94, "Ti": 1.9, "O": 61.98}, "method": "One small cell of this glass, which a learned potential quenched from the melt. r²SCAN in the DFT code relaxed the atoms without spin, in a cell whose volume the potential had set, and HSE06 was run on the result. A gap lies between a cell's highest filled and lowest empty levels at Γ, so tail and defect states count. The formation energy is from the elements' crystals and O₂ and N₂ molecules, with no correction. The quench is many orders of magnitude faster than any real melt's, and the glass has no hydrogen or pores, so a deposited film may be denser or lighter. This composition may crystallise or unmix when it is really melted.", "check_against_measurements": "None of these values has been checked against measurements.", "atoms_in_the_cell": {"Al": 18, "O": 49, "Si": 6, "Ti": 2, "Y": 4}, "shows_crystalline_order": false, "formation_energy_ev_per_atom": -3.179, "r2scan_gap_ev": 3.942, "hse06_gap_ev": 5.304, "relaxation": {"converged": true, "steps": 7, "energy_change_ev": -0.075, "largest_force_left_ev_per_angstrom": 0.029}, "structure_from_the_learned_potential": {"cubic_cell_side_angstrom": 9.965, "positions_angstrom": {"Al": [[8.992, 3.216, 8.632], [5.596, 8.028, 2.937], [3.132, 4.942, 3.344], [0.743, 9.787, 4.976], [5.633, 0.405, 5.023], [2.293, 4.51, 6.123], [4.08, 8.201, 0.119], [8.211, 1.467, 6.461], [9.568, 5.401, 0.457], [5.21, 4.949, 6.518], [0.864, 6.816, 4.25], [8.092, 8.645, 7.708], [8.017, 2.904, 1.8], [3.43, 2.355, 9.385], [7.954, 7.79, 4.664], [3.499, 9.819, 7.534], [7.931, 0.359, 3.286], [2.697, 1.86, 4.781]], "O": [[7.55, 3.025, 9.793], [9.694, 7.83, 7.748], [4.127, 7.699, 3.84], [7.229, 4.08, 2.869], [9.911, 0.832, 6.328], [2.645, 1.317, 8.229], [1.48, 0.929, 3.797], [4.004, 6.542, 9.541], [6.164, 4.606, 7.994], [4.883, 4.813, 3.491], [4.404, 1.429, 4.3], [8.996, 1.654, 2.609], [3.905, 3.892, 6.17], [8.477, 6.581, 1.13], [7.751, 9.195, 1.83], [2.575, 8.263, 7.564], [8.352, 3.144, 6.982], [3.0, 5.138, 1.632], [4.617, 9.391, 6.14], [7.595, 8.389, 9.391], [6.633, 4.979, 5.403], [2.293, 0.574, 6.123], [6.462, 9.18, 3.974], [1.054, 6.474, 0.019], [2.656, 3.226, 3.521], [6.777, 6.755, 3.514], [0.412, 2.182, 8.49], [9.215, 6.454, 4.804], [2.091, 5.555, 4.613], [1.025, 7.054, 2.558], [7.477, 7.661, 6.381], [7.592, 0.377, 7.719], [1.563, 2.89, 6.074], [9.607, 3.822, 1.27], [4.364, 6.49, 6.327], [6.57, 1.635, 1.864], [9.141, 4.958, 8.779], [2.547, 8.545, 0.835], [1.598, 8.19, 5.082], [9.067, 9.2, 4.293], [0.004, 8.723, 0.703], [3.179, 1.975, 1.102], [3.084, 4.057, 9.171], [5.207, 2.224, 9.069], [1.295, 5.6, 7.074], [5.296, 4.367, 0.549], [4.55, 9.472, 8.944], [7.223, 1.258, 5.008], [5.309, 8.509, 1.314]], "Si": [[8.434, 8.15, 0.823], [6.462, 5.143, 3.782], [6.068, 3.604, 9.253], [1.231, 7.734, 1.141], [3.779, 5.105, 0.223], [1.266, 1.637, 7.161]], "Ti": [[1.301, 7.072, 8.093], [3.563, 7.853, 5.533]], "Y": [[1.153, 2.243, 2.092], [4.788, 2.669, 2.483], [6.361, 0.269, 0.004], [8.458, 5.502, 6.719]]}}, "structure_relaxed_by_dft": {"cubic_cell_side_angstrom": 9.965, "positions_angstrom": {"Al": [[8.99, 3.234, 8.616], [5.599, 8.042, 2.931], [3.104, 4.916, 3.337], [0.74, 9.773, 4.982], [5.635, 0.401, 5.037], [2.304, 4.52, 6.153], [4.086, 8.183, 0.117], [8.208, 1.486, 6.448], [9.568, 5.399, 0.459], [5.206, 4.976, 6.529], [0.861, 6.806, 4.255], [8.081, 8.656, 7.691], [8.029, 2.912, 1.82], [3.451, 2.362, 9.374], [7.947, 7.797, 4.658], [3.471, 9.81, 7.55], [7.934, 0.364, 3.267], [2.687, 1.844, 4.782]], "O": [[7.557, 3.028, 9.779], [9.661, 7.785, 7.723], [4.133, 7.76, 3.859], [7.196, 4.075, 2.881], [9.912, 0.829, 6.334], [2.638, 1.317, 8.236], [1.477, 0.91, 3.798], [4.037, 6.527, 9.543], [6.151, 4.624, 8.004], [4.858, 4.825, 3.504], [4.406, 1.437, 4.328], [9.012, 1.654, 2.612], [3.916, 3.904, 6.189], [8.493, 6.594, 1.129], [7.773, 9.224, 1.797], [2.548, 8.259, 7.606], [8.364, 3.159, 6.968], [3.009, 5.117, 1.629], [4.623, 9.395, 6.167], [7.624, 8.409, 9.381], [6.628, 4.987, 5.405], [2.286, 0.56, 6.128], [6.47, 9.192, 3.962], [1.059, 6.465, 0.016], [2.651, 3.197, 3.512], [6.767, 6.755, 3.507], [0.395, 2.185, 8.491], [9.203, 6.456, 4.8], [2.087, 5.536, 4.617], [1.02, 7.029, 2.558], [7.457, 7.669, 6.37], [7.588, 0.39, 7.704], [1.58, 2.886, 6.088], [9.614, 3.822, 1.279], [4.327, 6.505, 6.323], [6.586, 1.633, 1.863], [9.133, 4.971, 8.779], [2.571, 8.519, 0.863], [1.588, 8.177, 5.087], [9.061, 9.197, 4.281], [0.037, 8.721, 0.7], [3.215, 1.983, 1.091], [3.086, 4.062, 9.146], [5.226, 2.22, 9.027], [1.253, 5.596, 7.075], [5.282, 4.324, 0.552], [4.54, 9.469, 8.953], [7.215, 1.268, 5.008], [5.318, 8.513, 1.305]], "Si": [[8.464, 8.164, 0.806], [6.433, 5.152, 3.787], [6.074, 3.601, 9.25], [1.248, 7.718, 1.144], [3.781, 5.093, 0.216], [1.265, 1.634, 7.172]], "Ti": [[1.274, 7.07, 8.097], [3.559, 7.874, 5.532]], "Y": [[1.176, 2.194, 2.083], [4.803, 2.673, 2.495], [6.366, 0.27, 9.961], [8.481, 5.527, 6.714]]}}, "run_times": ["a learned potential's quench at 7 K/ps in LAMMPS, 4 melts to a run, 4 runs (397 to 402 atoms): 2,824 to 3,056 s each on 4 vCPUs (Intel Xeon).", "a learned potential's quench of 6 small cells in LAMMPS (79 atoms): 280 s on 4 vCPUs (AMD EPYC).", "r²SCAN relaxation, 6 runs (79 to 81 atoms): 19 to 55 s each on 16 vCPUs (AMD EPYC, Intel Xeon).", "r²SCAN single point, 6 runs (79 to 81 atoms): 7 to 13 s each on 16 vCPUs (Intel Xeon).", "HSE06 single point, 6 runs (79 to 81 atoms): 23 to 28 s each on 16 vCPUs (Intel Xeon)."]}